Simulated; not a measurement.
{"film": "amorphous In₂O₃", "defect": "one added O", "series": "Added O atoms in amorphous In₂O₃, from site to site", "method": "Plane-wave PAW DFT in our DFT code, at the one k-point (¼, ¼, ¼) and at the film's own fixed lattice. r²SCAN found the structures, with the middle of a smooth cutoff at 330 eV in the searches and then at 540 eV. HSE06, DD-PBE0 and HISS are single points at those structures, at 510 eV. DD-PBE0 has 1/ε∞ = 0.243 of exact exchange, by the film's calculated ε∞, and HISS is a double range-separated hybrid. An even number of electrons was relaxed without spin, and then tested for a lower magnetic state in r²SCAN, but in the hybrids only at a peroxide's saddles with a narrow gap. \"HSE06, relaxed\" is no single point, but has each structure converged again in HSE06. At each charge DFT relaxed starting structures about the site. Where a first round of those gave a form of the wanted sort, with an even number of electrons, a learned potential proposed more. The lowest form of that sort was taken, which needn't be the lowest in the cell. Where hops were searched, it then settled, step by step, into any lower minimum that it reaches with its charge kept, either over less than 0.2 eV or, if that minimum is no hop away, by a way no higher than its lowest hop. The film wasn't annealed about it. At −2 the added O is an oxide ion like the rest, and is taken to be the one that is left over when all O are matched to the perfect film's sites by the least movement. At 0 two O are bonded, as a peroxide. The first starts lay within about 3.5 Å of the chosen O, and were followed wherever they relaxed to. The charge −1, which has one hole within 4.2 Å of the added O, was searched from their forms. A single hole counts as trapped if two atoms have at least 0.45 of its spin in r²SCAN, by Hirshfeld's moments. r²SCAN tends to spread a hole, and to distort the film too little about it. It may find none where a hybrid would, and the hybrids' single points may bind one too weakly. That, or a missed form, would make the correlation energy U too low. So a hole was also relaxed in HSE06 directly, with the metals pushed back from one O near the defect, and the spin set there. It began from r²SCAN's lowest minimum, or from the form with no hole, and r²SCAN's starts may include its result. In \"HSE06, relaxed\", levels and comparisons between sites take the lower of the two forms, unless that hole went over 4.2 Å away. Where it's over 0.1 eV the lower, those comparisons leave out the other methods' values that involve this charge, as a film's means always do. They leave out those values in every method where HSE06's hole didn't stay at the defect, and r²SCAN's lies over 0.2 eV above one that spread or went elsewhere. A hop moves the defect by over 1.5 Å, or changes which anions are bonded to each other. It keeps its charge all the way, and in r²SCAN has a barrier back of at least 0.15 eV. Ways on which the charge leaves for a band weren't aimed at, and don't count. An oxide ion often moves by pushing on the next, so any O within 3 Å of it may make that move. But where the spare's own place moves no more than 1.5 Å, it's called a rearrangement, and isn't ranked among the ion's hops. A peroxide's paths were searched without spin, so a lower one on which its two holes part would be missed. A hop's barrier is r²SCAN's highest saddle over the start, with no zero-point energy or correction for images. Where it has several, those within 0.1 eV of that one were tested too, and some lower ones, as where its prefactor is large. So was every saddle at which a peroxide's bond is over 1.6 Å long, or shared with a third O, as the hybrids raise those. Its rate adds the waiting time over any of them that lengthens the wait by a quarter or more in some method. An untested one may still be the slowest. A rate is along that one way, and counts no time in any minimum but the start. A hop's end may fall further. A single hop may be undone, so these aren't the activation energies of diffusion. Climbing-image nudged elastic bands (NEBs) ran towards the likeliest neighbouring minima. A saddle was sought at each hump, and any that converged was relaxed down both sides, until saddles, or NEBs with no hump, joined the two ends, or a few rounds had run. The lowest hops found are given, with each sort of end in turn. Rates are from harmonic transition-state theory with quantum modes and no thermal expansion, times Skodje and Truhlar's tunnelling factor for a parabolic barrier. A prefactor is one saddle's rate divided by exp(−barrier/kT), so it includes the zero-point energy, which the barrier leaves out. Every method's rate has r²SCAN's prefactor, in which any other mode within 15 cm⁻¹ of zero counts as 15. The modes are the whole cell's, at the lower cutoff. Structures and charges are r²SCAN's. A way that was still unjoined after a few rounds of NEBs was dropped, unless those put it under every joined hop, in which case more were run. In, Ga and Zn count as bonded to O, F or N within 2.65, 2.35 and 2.5 Å, and to Cl within 0.35 more. Two anions are bonded within 2.1 Å, or 2.3 with Cl. A metal's count of O leaves out an added O₂. Its bond to O is broken or made if it passes that length by 0.15 Å on both sides.", "film's_making": "The film is modelled by 7 cubic, periodic and stoichiometric cells of 180 atoms, with no surface and no hydrogen of their own. A learned potential cooled each from a melt, at 30 K/ps from 1,900 to 700 K, at no pressure. Most compositions were cooled more slowly, but those like this one then tend to crystallise. 5 more of this film's cells were dropped for beginning to crystallise. r²SCAN relaxed the cells to zero pressure, though a cube keeps a shear stress of about 1 GPa, and aged them: it put a vacancy (neutral, and +2) or a proton at each O, or a hydride beside each metal atom, relaxed, undid that and relaxed again, and kept any form that was over 0.04 eV lower with no O–O or metal–metal bond. A wider search can still find lower ones. A sputtered or ALD film isn't made so, and its structure may differ.", "known_errors": "At 14 sites of seven such defects in two compositions, r²SCAN's search was repeated with about twice the starts and paths. Two, of F and Cl in an O's place, found lower starts and hadn't ended. Of the others' 14 lowest barriers, eight stayed within 0.05 eV, and six fell, by 3 to 23%, so a lower hop is often missed. Converged again in cells four times as large, in r²SCAN at the lower cutoff, 13 barriers moved by 0.06 eV (root mean square; 4% of their mean), and one of them by about 20%. Another, which moves 26 atoms, didn't converge there. At the same structures, 94 r²SCAN barriers, none of them O₂'s, differed in VASP by 0.05 eV (root mean square; 4% of their mean), and the oxide ion's by 9%. Against the RPA at the same structures, 131 barriers of F, Cl, N₂ and the oxide ion differed by 8% in r²SCAN, 4% in HSE06, 5% in DD-PBE0 and 14% in HISS (root mean squares, over their mean of 1.3 eV). But 31 of a peroxide were on average 5% under the RPA's in r²SCAN, and 28% over it in HSE06, 33% in DD-PBE0 and 55% in HISS. These defects' prefactors weren't tested, and nor was the harmonic approximation.", "lab_check": "We know of no measured barrier or rate that is surely this defect's, so these values are unchecked.", "cell": {"atoms": "In72 O108", "side_Å": 13.43, "film's_density_g/cm³": 6.77}, "site": "cell 5, site 174, an O that was chosen at random, apart from its cell's others", "charges": [{"charge": "−2", "start": {"it_is": "an oxide ion", "its_anions": [{"atom": "O", "its_metals_(and_how_many_O_each_has)": "In at 2.10 Å (6 O), In at 2.12 Å (6 O), In at 2.18 Å (6 O)", "Bader_charge_e": -1.27}]}, "other_charges'_lowest_forms,_with_electrons_at_the_conduction_edge": {"0": {"away_Å": 4.5, "over_this_start,_with_that_move_but_no_barrier_eV": {"r²SCAN": 0.4, "HSE06": 0.61, "DD-PBE0": 1.16, "HISS": 1.54, "HSE06, relaxed": 0.72}}, "−1": {"away_Å": 0.2, "over_this_start,_with_that_move_but_no_barrier_eV": {"r²SCAN": 0.46, "HSE06": 0.79, "DD-PBE0": 1.06, "HISS": 1.27, "HSE06, relaxed": 0.81}}}, "search": "22 relaxations at neighbouring places, 13 NEBs and 12 saddles, some of which may be the same", "hops": [{"hop": "the spare oxide ion moves on", "the_spare's_place_moves,_whichever_O_takes_it,_by_Å": 7.56, "saddles_on_the_way": 2, "film's_change": {"furthest_move": "O by 3.09 Å", "move_over_0.5_Å": "5 O and 1 In", "bonds_broken": "5 In–O", "bonds_made": "10 In–O"}, "saddle": {"its_unstable_mode_moves_most": "O", "moving_O's_metals": "In at 2.09 Å (6 O), In at 2.15 Å (5 O), In at 2.21 Å (7 O), In at 2.43 Å (7 O)", "atoms_within_3.5_Å_of_the_moving_O_xyz": "O 0.00 0.00 0.00; In 0.90 0.33 -1.85; In -1.66 -0.23 1.35; In 1.37 -1.10 1.34; In 0.87 2.04 0.99; O 0.06 0.61 2.39; O 2.27 -1.10 -0.76; O 0.11 2.37 -1.17; O -0.07 -2.60 1.06; O -1.99 -1.46 -1.59; O -2.90 0.76 -0.04; In -0.56 -2.84 -0.98; O 2.75 0.85 1.25; In -1.94 1.93 -1.65; O -0.65 0.73 -3.26", "imaginary_wavenumber_cm⁻¹": 64}, "end": {"it_is": "an oxide ion", "its_anions": [{"atom": "O", "its_metals_(and_how_many_O_each_has)": "In at 2.10 Å (5 O), In at 2.16 Å (6 O), In at 2.26 Å (7 O), In at 2.27 Å (6 O)", "Bader_charge_e": -1.29}]}, "end_over_the_start_eV": {"r²SCAN": 0.45, "HSE06": 0.49, "DD-PBE0": 0.48, "HISS": 0.52, "HSE06, relaxed": 0.51}, "barrier_eV": {"r²SCAN": 0.95, "HSE06": 0.97, "DD-PBE0": 0.97, "HISS": 1.01, "HSE06, relaxed": 1.01}, "barrier's_range_across_methods": {"eV": 0.06, "percent_of_their_mean": 6}, "zero-point_change_eV": -0.03, "rates": {"100 °C": {"prefactor_THz": 35.0, "log10_of_the_rate_per_second": {"r²SCAN": 0.7, "HSE06": 0.4, "DD-PBE0": 0.5, "HISS": -0.1, "HSE06, relaxed": -0.1}, "range_in_decades": 0.8}, "250 °C": {"prefactor_THz": 34.0, "log10_of_the_rate_per_second": {"r²SCAN": 4.4, "HSE06": 4.2, "DD-PBE0": 4.2, "HISS": 3.8, "HSE06, relaxed": 3.8}, "range_in_decades": 0.6}, "400 °C": {"prefactor_THz": 33.0, "log10_of_the_rate_per_second": {"r²SCAN": 6.4, "HSE06": 6.2, "DD-PBE0": 6.3, "HISS": 6.0, "HSE06, relaxed": 6.0}, "range_in_decades": 0.5}}}, {"hop": "the spare oxide ion moves on", "the_spare's_place_moves,_whichever_O_takes_it,_by_Å": 4.49, "saddles_on_the_way": 1, "film's_change": {"furthest_move": "O by 2.20 Å", "move_over_0.5_Å": "4 O", "bonds_broken": "4 In–O", "bonds_made": "6 In–O"}, "saddle": {"its_unstable_mode_moves_most": "O", "moving_O's_metals": "In at 2.02 Å (5 O), In at 2.03 Å (5 O)", "atoms_within_3.5_Å_of_the_moving_O_xyz": "O 0.00 0.00 0.00; In -0.07 1.84 0.82; In 1.51 -0.54 -1.24; O -0.37 0.66 2.63; O 2.51 -0.85 0.84; O 0.92 1.33 -2.27; In 1.25 -0.82 2.57; O -2.99 0.77 -0.15; O -1.93 -2.38 -0.66; O 1.15 -2.62 -1.33; O -1.04 3.10 -0.56; O -0.38 -2.17 2.51; O 1.91 2.63 1.12", "imaginary_wavenumber_cm⁻¹": 74}, "end": {"it_is": "an oxide ion", "its_anions": [{"atom": "O", "its_metals_(and_how_many_O_each_has)": "In at 2.11 Å (6 O), In at 2.17 Å (6 O), In at 2.18 Å (6 O)", "Bader_charge_e": -1.23}]}, "end_over_the_start_eV": {"r²SCAN": 0.87, "HSE06": 0.82, "DD-PBE0": 0.83, "HISS": 0.82, "HSE06, relaxed": 0.84}, "barrier_eV": {"r²SCAN": 1.3, "HSE06": 1.29, "DD-PBE0": 1.29, "HISS": 1.39, "HSE06, relaxed": 1.3}, "barrier's_range_across_methods": {"eV": 0.1, "percent_of_their_mean": 8}, "zero-point_change_eV": -0.02, "rates": {"100 °C": {"prefactor_THz": 28.0, "log10_of_the_rate_per_second": {"HSE06": -4.0, "DD-PBE0": -4.0, "HISS": -5.3, "HSE06, relaxed": -4.2}, "range_in_decades": 1.3}, "250 °C": {"prefactor_THz": 28.0, "log10_of_the_rate_per_second": {"HSE06": 1.0, "DD-PBE0": 1.0, "HISS": 0.1, "HSE06, relaxed": 0.9}, "range_in_decades": 1.0}, "400 °C": {"prefactor_THz": 28.0, "log10_of_the_rate_per_second": {"HSE06": 3.8, "DD-PBE0": 3.8, "HISS": 3.1, "HSE06, relaxed": 3.7}, "range_in_decades": 0.7}}, "notes": ["At the saddle, in r²SCAN, the highest filled level lies over the conduction edge or within 0.3 eV of it, so in a larger cell the band may take its electrons.", "At the end, in r²SCAN, the highest filled level lies over the conduction edge or within 0.3 eV of it, so in a larger cell the band may take its electrons."]}], "barriers_of_the_other_hops_that_were_found,_in_r²SCAN_at_the_lower_cutoff_eV": [1.47, 1.56, 1.56], "notes": ["r²SCAN's search also met a minimum 0.13 eV under the start, with the defect 6.9 Å away and 11 of the atoms moved by over 0.5 Å.", "In r²SCAN, HSE06 and relaxed HSE06, another charge's lowest form lies under the top of every hop that was found, so it may sooner change its charge. Doing so in place may take more."]}, {"charge": "0", "start": {"it_is": "a peroxide ion", "bonds": ["O–O at 1.474 Å"], "its_anions": [{"atom": "O", "its_metals_(and_how_many_O_each_has)": "In at 2.13 Å (5 O), In at 2.21 Å (5 O)", "Bader_charge_e": -0.69}, {"atom": "O", "its_metals_(and_how_many_O_each_has)": "In at 2.18 Å (6 O), In at 2.28 Å (6 O)", "Bader_charge_e": -0.72}]}, "other_charges'_lowest_forms,_with_electrons_at_the_conduction_edge": {"−1": {"away_Å": 4.4, "over_this_start,_with_that_move_but_no_barrier_eV": {"r²SCAN": 0.05, "HSE06": 0.17, "DD-PBE0": -0.1, "HISS": -0.27, "HSE06, relaxed": 0.09}}, "−2": {"away_Å": 4.5, "over_this_start,_with_that_move_but_no_barrier_eV": {"r²SCAN": -0.4, "HSE06": -0.61, "DD-PBE0": -1.16, "HISS": -1.54, "HSE06, relaxed": -0.72}}}, "search": "36 relaxations at neighbouring places, 18 NEBs and 16 saddles, some of which may be the same", "hops": [{"hop": "the O–O bond passes to another pair of O", "saddles_on_the_way": 2, "film's_change": {"furthest_move": "O by 1.90 Å", "move_over_0.5_Å": "3 O", "bonds_broken": "5 In–O", "bonds_made": "5 In–O"}, "saddle": {"its_unstable_mode_moves_most": "O", "bonds": ["O–O at 2.052 Å", "O–O at 1.918 Å"], "its_anions": [{"atom": "O", "its_metals_(and_how_many_O_each_has)": "In at 2.13 Å (6 O), In at 2.15 Å (5 O), In at 2.53 Å (6 O)", "Bader_charge_e": -1.07}, {"atom": "O", "its_metals_(and_how_many_O_each_has)": "In at 2.17 Å (5 O), In at 2.19 Å (6 O)", "Bader_charge_e": -0.69}, {"atom": "O", "its_metals_(and_how_many_O_each_has)": "In at 2.20 Å (5 O), In at 2.24 Å (6 O), In at 2.24 Å (5 O)", "Bader_charge_e": -1.0}], "moving_O's_metals": "In at 2.17 Å (5 O), In at 2.19 Å (6 O)", "atoms_within_3.5_Å_of_the_moving_O_xyz": "O 0.00 0.00 0.00; O 0.85 1.15 1.27; O -0.32 -1.63 -1.21; In 1.58 -0.92 1.16; In -0.62 1.32 -1.64; O -2.57 0.49 -1.14; O 2.70 -1.04 -0.58; In 1.52 -1.42 -2.27; O 0.86 0.53 -3.03; O 0.93 -2.87 1.09; In -0.94 -3.11 0.22; O 0.88 2.90 -1.28; In -2.75 1.77 0.65; In 2.38 2.38 0.18", "imaginary_wavenumber_cm⁻¹": 369}, "end": {"it_is": "a peroxide ion", "bonds": ["O–O at 1.491 Å"], "its_anions": [{"atom": "O", "its_metals_(and_how_many_O_each_has)": "In at 2.23 Å (6 O), In at 2.27 Å (5 O)", "Bader_charge_e": -0.72}, {"atom": "O", "its_metals_(and_how_many_O_each_has)": "In at 2.19 Å (5 O), In at 2.25 Å (6 O)", "Bader_charge_e": -0.7}]}, "end_over_the_start_eV": {"r²SCAN": -0.13, "HSE06": -0.12, "DD-PBE0": -0.12, "HISS": -0.14, "HSE06, relaxed": -0.12}, "barrier_eV": {"r²SCAN": 0.99, "HSE06": 1.37, "DD-PBE0": 1.37, "HISS": 1.67}, "barrier's_range_across_methods": {"eV": 0.69, "percent_of_their_mean": 51}, "zero-point_change_eV": -0.03, "rates": {"100 °C": {"prefactor_THz": 25.0, "log10_of_the_rate_per_second": {"r²SCAN": 0.0, "HSE06": -5.1, "DD-PBE0": -5.1, "HISS": -9.2}, "range_in_decades": 9.3}, "250 °C": {"prefactor_THz": 22.0, "log10_of_the_rate_per_second": {"r²SCAN": 3.8, "HSE06": 0.2, "DD-PBE0": 0.1, "HISS": -2.8}, "range_in_decades": 6.6}, "400 °C": {"prefactor_THz": 20.0, "log10_of_the_rate_per_second": {"r²SCAN": 5.9, "HSE06": 3.1, "DD-PBE0": 3.1, "HISS": 0.8}, "range_in_decades": 5.1}}, "notes": ["At the saddle, relaxing in HSE06 led to another structure, with a move of 0.7 Å, so that has no value."]}], "barriers_of_the_other_hops_that_were_found,_in_r²SCAN_at_the_lower_cutoff_eV": [1.15, 1.26, 1.38, 1.44, 1.64, 1.66, 1.88], "notes": ["r²SCAN's search also met a minimum 0.13 eV under the start, with the defect 2.5 Å away and 3 of the atoms moved by over 0.5 Å.", "In r²SCAN, HSE06, DD-PBE0, HISS and relaxed HSE06, another charge's lowest form lies under the top of every hop that was found, so it may sooner change its charge in a film that has free electrons. Doing so in place may take more."]}], "note_on_the_runs": "A run of rough relaxations has up to four, with the time of all and the steps of the longest.", "run_times": ["rough r²SCAN relaxations of a search, in our DFT code, 15 runs (181 atoms): 588 to 3,793 s each on 4 vCPUs (AMD EPYC, Intel Xeon).", "rough r²SCAN bands, with their saddles and descents, in our DFT code, 31 runs (181 atoms): 272 to 7,233 s each on 4 vCPUs (AMD EPYC, Intel Xeon).", "r²SCAN saddle search and single point, in our DFT code, 3 runs (181 atoms): 313 to 579 s each on 8 vCPUs (AMD EPYC, Intel Xeon).", "single points in HSE06, DD-PBE0, HISS, with the search for lower states, in our DFT code (181 atoms): 59 s on one H100.", "HSE06 saddle search and single point, in our DFT code, 2 runs (181 atoms): 32 to 33 s each on one H100.", "r²SCAN relaxation and single point, in our DFT code, 3 runs (181 atoms): 462 to 775 s each on 8 vCPUs (Intel Xeon).", "single points in HSE06, DD-PBE0, HISS, with the search for lower states, in our DFT code, 5 runs (181 atoms): 943 to 2,373 s each on 16 vCPUs (AMD EPYC, Intel Xeon).", "HSE06 relaxation and single point, in our DFT code, 3 runs (181 atoms): 942 to 1,464 s each on 16 vCPUs (Intel Xeon).", "the whole cell's rough r²SCAN force constants, by finite differences, in our DFT code, 5 runs (181 atoms): 237 to 333 s each on one H100.", "HSE06 saddle search and single point, in our DFT code (181 atoms): 1,674 s on 16 vCPUs (AMD EPYC)."]}